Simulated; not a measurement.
{"formula": "Cr2RuSe4", "space_group": "P-1", "property": "orbital make-up of the electronic states", "method": {"name": "r²SCAN, with Löwdin's projections of the states", "program": "our DFT code", "known_error": "In our tests on 61 crystals, our DFT code and VASP agreed within 0.05 eV on a centre and 1 point on a share nine times in ten, but another choice of orbitals often changes a share by 10 to 60% of itself, and typically moves a centre by 0.1 eV, or by 0.3 for an early metal's d and 0.7 for a metal's p."}, "notes": ["Our DFT code projects the states on free atoms' orbitals, made orthogonal by Löwdin's method, and our own script averages over energy, so counts and shares are approximate.", "A shell's centre is the mean energy of the middle 80% of its filled states, over all its element's atoms, and its marks are the means around their 10% and 90% points. Its count includes its share of the bonds, so a formally empty shell has one too.", "Energies are from the valence-band top, and states are counted down to −12 eV, or −17 for Cr 3d and Se 4p. A shell may have gaps between its marks, so its centre is a mean and needn't be a level. Weight in a distant band can pull a mark far out, and the centre too.", "The shares of the highest filled and the lowest empty state are means over any states that are degenerate with them. Those within 0.3 eV can differ, since a flatter band nearby can outweigh that state.", "The rest of the states lies in shells that aren't named, such as most elements' outer s, or in no orbital, as between the atoms. Most metals' empty p shells aren't projected on, so their neighbours' counts and shares take in part of that weight.", "These states are calculated without spin–orbit coupling, which would split Se 4p.", "The remaining notes are on the crystal's structure and ground state.", "r²SCAN can choose the wrong magnetic order, or give one to a crystal that really has none."], "caution": "The crystal's structure or ground state is in some doubt; see the notes after the results.", "structure": {"cell": {"a": 6.679, "b": 6.687, "c": 6.516, "alpha": 93.64, "beta": 93.17, "gamma": 93.17}, "sites": [["Cr", "2i", 0.0915, 0.2827, 0.4469], ["Cr", "2i", 0.2836, 0.9556, 0.5979], ["Ru", "2i", 0.0484, 0.9141, 0.2468], ["Se", "2i", 0.1219, 0.7837, 0.8764], ["Se", "2i", 0.2279, 0.6325, 0.3863], ["Se", "2i", 0.2774, 0.2817, 0.7811], ["Se", "2i", 0.368, 0.1268, 0.2759]], "relaxed_in": "r²SCAN", "starting_structure": "a guess, made by putting other elements into another crystal's structure, and relaxing or resizing it with learned potentials"}, "values": {"filled_shells": {"Cr 3d": {"electrons_per_atom": 4.9, "centre_eV": -2.44, "lower_mark_eV": -5.3, "upper_mark_eV": -0.9}, "Ru 4d": {"electrons_per_atom": 7.0, "centre_eV": -3.0, "lower_mark_eV": -5.2, "upper_mark_eV": -1.0}, "Se 4p": {"electrons_per_atom": 4.4, "centre_eV": -3.38, "lower_mark_eV": -5.6, "upper_mark_eV": -1.1}}, "shares_within_0.3_eV_of_the_valence_band_top_percent": {"Se 4p": 42, "Cr 3d": 34, "Ru 4d": 21, "the rest": 3}, "shares_within_0.3_eV_of_the_conduction_band_bottom_percent": {"Ru 4d": 38, "Cr 3d": 37, "Se 4p": 21, "the rest": 3}, "shares_of_the_highest_filled_state_percent": {"Cr 3d": 39, "Se 4p": 34, "Ru 4d": 25, "the rest": 3}, "shares_of_the_lowest_empty_state_percent": {"Ru 4d": 42, "Cr 3d": 33, "Se 4p": 23, "the rest": 2}}, "ground_state": {"method": "r²SCAN", "program": "our DFT code", "energy_above_hull_meV_per_atom": 106, "magnetic_order": "antiferromagnetic"}, "notes_on_the_results": {"notes": ["The remaining notes are on the crystal's structure and ground state.", "Calculated moments can open a gap as narrow as this crystal's in one that is really a metal, as r²SCAN's do in TaSe₂, though a real gap may also be wider."]}, "run_times": {"this_property": ["Our DFT code, r²SCAN single point with density of states (28 atoms, 60 k-points, 324-point k-mesh for the density of states, spin-polarised): 3.6 min on 16 vCPUs (AMD EPYC)."]}}